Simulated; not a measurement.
{"material": "I4₁/amd Sn(100) on F-43m ZnSe(110)", "family": "metals on semiconductors and insulators", "design": {"substrate": "ZnSe", "film": "Sn", "fit": 1}, "method": "One abrupt interface between two stoichiometric slabs in vacuum, at 0 K, with the film strained to the substrate. Indices are on the axes of each space group's standard setting. Each crystal was relaxed beforehand in r²SCAN+rVV10 in VASP. The learned potential PET-MAD ranked its faces and endings, and with D3 chose the arrangement, and but for magnetic metals and some other magnets set the film's thinning and inner displacements and each slab's far face, which DFT holds as they are. r²SCAN+rVV10 in our DFT code (PAW, 480 eV, dipole correction) relaxed up to 6 Å on each side of the interface, and the same atoms of each slab alone, for up to three pairs of endings. The values are those of the pair with the highest work of separation less the cost of its two cuts, which is the potential's less what the bare slabs gain in DFT. Band edges are those of the unstrained bulk crystals in HSE06, plus any spin–orbit shift from r²SCAN in VASP, lined up by the atoms' potentials in each slab's middle, and followed to the interface along any field there.", "check_against_measurements": {"summary": "The barriers were compared with published measurements on 249 pairs, whatever face was measured and with a pair's two barriers related by its measured gap, and were 0.45 eV off for electrons and 0.53 for holes (root mean square), with the largest misses on wide gaps. Their differences between two substrates under one metal beat predicting none, though for electrons only narrowly without the gaps of over 5 eV, but those between two metals on one substrate didn't: they were 0.44 eV off against 0.38, though 70% of those measured at 0.2 eV or more had the right sign. The works were compared with those of 62 pairs, mostly from liquid drops on ceramics or glass and then raised by 28% (the median by which the solid metals' calculated surface energies exceed their liquids' measured surface tensions), and were 0.76 J/m² too high on average, most of all on nitrides, SiC and diamond, and their differences were worse than predicting none (1.04 against 0.54 J/m²). The dipole is unchecked. Where two metals' barriers were calculated to differ by 0.65 eV or more, the measured difference was typically a third of that, so a ranking of metals is the calculation's, and may not hold in real contacts. The 25 electron barriers that were calculated at 0.6 eV or less, with 1.5 eV or more for holes, were 0.5 eV too low on average. About a fifth of the library was added after this comparison: most of its magnets, ordered alloys and semimetals, every crystal of over 24 atoms, and those with Pr, Nd or a noble gas. Eleven electron barriers with those metals, seven of them Cr's, were then 0.77 eV off, or 0.43 without Cr on BN, which was 2.2 eV too low. Three more were stopped unfinished.", "properties": {"electron barrier": {"bar": "missed, with an error in a change of substrate of 0.63 eV, against a bar of 0.40 and 1.31 for predicting no change", "least_change_taken_as_resolved": "0.65 eV"}, "hole barrier": {"bar": "missed, with an error in a change of substrate of 0.80 eV, against a bar of 0.40 and 1.71 for predicting no change", "least_change_taken_as_resolved": "0.8 eV"}}, "failed": {"a barrier's change between two metals on one substrate": "an error of 0.44 eV, against a bar of 0.40 and 0.38 for predicting no change", "work of separation": "an error in a change of 1.04 J/m², against a bar of 0.45 and 0.54 for predicting no change"}}, "known_limit": "Against measurements of liquid metals on crystals with a gap, this method's works of separation did worse than predicting no change. They are those of ideal, clean faces, and can be many times the measured ones, above all on diamond, SiC and nitrides. Our DFT code often warns that a k-mesh, which is shifted off Γ, lacks the crystal's symmetry. For 107 bulk crystals with that warning, the HSE06 gaps were within 0.1 eV of VASP's. Its effect on the slabs is untested.", "warnings": ["Nothing tests how far the two crystals would react in time, or whether this interface could be grown. Other faces, endings or oxygen contents can give very different values."], "caution": "Some of these results are doubtful; see the notes after them.", "substrate": {"formula": "ZnSe", "space_group": "F-43m", "lattice_lengths_A": [5.645, 5.645, 5.645], "face": "(110)", "cells_in_the_ending": 1, "outer_planes_before_relaxing": "ZnSe, ZnSe at 2.0 Å", "on_the_relaxed_bare_face": "each element's outermost atom lies at a depth of 0.0 Å for Se and 0.6 Å for Zn", "hse06_gap_eV": 2.34, "r2scan_rvv10_gap_without_spin_orbit_coupling_eV": 1.87, "spin_orbit_coupling_included": true, "bare_ionisation_energy_eV": 6.18, "bare_electron_affinity_eV": 3.83}, "film": {"formula": "Sn", "space_group": "I4_1/amd", "lattice_lengths_A": [5.836, 5.836, 3.185], "face": "(100)", "cells_in_the_ending": 1, "outer_planes_before_relaxing": "Sn₂, Sn₂ at 2.9 Å", "note": "The lattice lengths are the unstrained crystal's, and the bare levels the strained film's.", "bare_work_function_eV": 4.15}, "fit": "5 cells of Sn(100) on 4 of ZnSe(110), with [010] along [001], in 90.1 Å² and 120 atoms; the film is strained by +0.2% and −3.3% in the plane and +1.5% along its normal", "values": {"electron_barrier_eV": 1.01, "hole_barrier_eV": 1.33, "work_of_separation_J_per_m2": 0.41, "shortest_distance_across_A": 2.77, "interface_dipole_eV": -0.7}, "standard_errors": {}, "definitions": {"electron_barrier_eV": "The substrate's conduction edge less the Fermi level.", "hole_barrier_eV": "The Fermi level less the substrate's valence edge.", "work_of_separation_J_per_m2": "The energy to part the interface into two relaxed slabs, with the film still strained.", "shortest_distance_across_A": "The shortest distance between an atom of the substrate and one of the film.", "interface_dipole_eV": "How far joining raises the film's levels against the substrate's, from where a common vacuum level puts them."}, "search": ["the learned potential PET-MAD, with D3's dispersion, relaxed 32 placings, and has a work of separation of 0.45 J/m² for this one", "ZnSe ends, before relaxing and in one cell of its face, in ZnSe, ZnSe at 2.0 Å", "Sn ends, before relaxing and in one cell of its face, in Sn₂, Sn₂ at 2.9 Å"], "other_endings": [], "bonding": "shortest distance across 2.77 Å (Sn–Zn, the film's atom first); contacts within 1.17 times their covalent radii and 0.7 Å of both atoms' shortest: Sn–Zn 4.4 per nm² at 2.77–2.94 Å, Sn–Se 2.2 per nm² at 2.88–2.90 Å", "structure": {"cell_A": [[0.0, 5.645, 0.0], [-15.966, 0.0, 0.0], [0.0, 0.0, 43.2]], "symbols": "Zn Se Zn Se Zn Se Zn Se Zn Se Zn Se Zn Se Zn Se Zn Se Zn Se Zn Se Zn Se Zn Se Zn Se Zn Se Zn Se Zn Se Zn Se Zn Se Zn Se Zn Se Zn Se Zn Se Zn Se Zn Se Zn Se Zn Se Zn Se Zn Se Zn Se Zn Se Zn Se Zn Se Zn Se Zn Se Zn Se Zn Se Zn Se Zn Se Zn Se Sn Sn Sn Sn Sn Sn Sn Sn Sn Sn Sn Sn Sn Sn Sn Sn Sn Sn Sn Sn Sn Sn Sn Sn Sn Sn Sn Sn Sn Sn Sn Sn Sn Sn Sn Sn Sn Sn Sn Sn", "substrate_atoms": 80, "positions_from_the_learned_potential_A": [[-9.98, 3.24, 7.38], [-7.99, 4.36, 6.75], [-11.97, 5.63, 8.82], [-9.98, 1.41, 8.92], [-9.98, 2.83, 10.92], [-11.97, 4.25, 10.88], [-11.97, 0.0, 12.89], [-9.98, 1.41, 12.89], [-9.98, 2.82, 14.89], [-11.97, 4.23, 14.89], [-11.97, 0.0, 16.88], [-9.98, 1.41, 16.88], [-9.98, 2.82, 18.88], [-11.97, 4.23, 18.88], [-11.97, 5.61, 20.91], [-10.0, 1.41, 20.89], [-9.99, 2.78, 22.9], [-11.98, 4.22, 22.96], [-12.07, 0.02, 24.97], [-9.93, 1.32, 24.87], [-5.99, 3.24, 7.38], [-3.99, 4.36, 6.75], [-7.98, 5.63, 8.82], [-5.99, 1.41, 8.92], [-5.99, 2.83, 10.92], [-7.98, 4.25, 10.88], [-7.98, 0.0, 12.89], [-5.99, 1.41, 12.89], [-5.99, 2.82, 14.89], [-7.98, 4.23, 14.89], [-7.98, 0.0, 16.88], [-5.99, 1.41, 16.88], [-5.99, 2.82, 18.88], [-7.98, 4.23, 18.88], [-8.01, 5.63, 20.88], [-6.01, 1.39, 20.85], [-5.97, 2.85, 22.78], [-7.99, 4.19, 22.87], [-7.88, 5.58, 24.85], [-5.93, 1.43, 24.75], [-2.0, 3.24, 7.38], [-0.0, 4.36, 6.75], [-3.99, 5.63, 8.82], [-2.0, 1.41, 8.92], [-1.99, 2.83, 10.92], [-3.99, 4.25, 10.88], [-3.99, 0.0, 12.89], [-2.0, 1.41, 12.89], [-2.0, 2.82, 14.89], [-3.99, 4.23, 14.89], [-3.99, 0.0, 16.88], [-2.0, 1.41, 16.88], [-2.0, 2.82, 18.88], [-3.99, 4.23, 18.88], [-3.99, 0.02, 20.84], [-1.99, 1.4, 20.85], [-2.0, 2.86, 22.79], [-3.99, 4.23, 22.81], [-3.97, 5.61, 24.79], [-2.04, 1.46, 24.77], [-13.97, 3.24, 7.38], [-11.98, 4.36, 6.75], [-15.96, 5.63, 8.82], [-13.97, 1.41, 8.92], [-13.97, 2.83, 10.92], [-15.97, 4.25, 10.88], [0.0, 0.0, 12.89], [-13.97, 1.41, 12.89], [-13.97, 2.82, 14.89], [0.0, 4.23, 14.89], [0.0, 0.0, 16.88], [-13.97, 1.41, 16.88], [-13.97, 2.82, 18.88], [0.0, 4.23, 18.88], [-15.95, 0.01, 20.85], [-13.95, 1.41, 20.88], [-13.98, 2.84, 22.85], [-0.01, 4.24, 22.84], [-0.07, 5.64, 24.81], [-14.08, 1.47, 24.85], [-13.45, 4.7, 36.45], [-11.56, 1.88, 36.44], [-11.89, 1.88, 33.48], [-13.13, 4.7, 33.48], [-13.44, 4.71, 30.43], [-11.44, 1.87, 30.66], [-12.05, 1.86, 27.86], [-13.16, 4.63, 27.37], [-0.68, 4.7, 36.45], [-14.76, 1.88, 36.44], [-15.08, 1.88, 33.48], [-0.36, 4.7, 33.48], [-0.66, 4.7, 30.32], [-14.67, 1.88, 30.59], [-15.13, 1.86, 27.58], [-0.44, 4.59, 27.31], [-3.87, 4.7, 36.45], [-1.98, 1.88, 36.44], [-2.31, 1.88, 33.48], [-3.55, 4.7, 33.48], [-3.88, 4.7, 30.31], [-1.89, 1.88, 30.56], [-2.46, 1.92, 27.5], [-3.72, 4.64, 27.31], [-7.07, 4.7, 36.45], [-5.18, 1.88, 36.44], [-5.5, 1.88, 33.48], [-6.75, 4.7, 33.48], [-7.1, 4.7, 30.34], [-5.09, 1.87, 30.57], [-5.75, 1.95, 27.48], [-6.98, 4.69, 27.32], [-10.26, 4.7, 36.45], [-8.37, 1.88, 36.44], [-8.7, 1.88, 33.48], [-9.94, 4.7, 33.48], [-10.27, 4.69, 30.58], [-8.3, 1.87, 30.58], [-8.98, 1.91, 27.54], [-10.1, 4.69, 27.67]], "relaxed_positions_A": [[-9.98, 3.24, 7.38], [-7.99, 4.36, 6.75], [-11.97, 5.63, 8.82], [-9.98, 1.41, 8.92], [-9.98, 2.83, 10.92], [-11.97, 4.25, 10.88], [-11.97, 0.0, 12.89], [-9.98, 1.41, 12.89], [-9.98, 2.82, 14.89], [-11.97, 4.23, 14.89], [-11.97, 0.0, 16.88], [-9.98, 1.41, 16.88], [-9.98, 2.82, 18.88], [-11.97, 4.23, 18.88], [-11.97, 5.61, 20.9], [-9.99, 1.41, 20.88], [-9.99, 2.76, 22.93], [-11.98, 4.21, 22.93], [-12.1, 0.09, 24.84], [-9.95, 1.32, 24.89], [-5.99, 3.24, 7.38], [-3.99, 4.36, 6.75], [-7.98, 5.63, 8.82], [-5.99, 1.41, 8.92], [-5.99, 2.83, 10.92], [-7.98, 4.25, 10.88], [-7.98, 0.0, 12.89], [-5.99, 1.41, 12.89], [-5.99, 2.82, 14.89], [-7.98, 4.23, 14.89], [-7.98, 0.0, 16.88], [-5.99, 1.41, 16.88], [-5.99, 2.82, 18.88], [-7.98, 4.23, 18.88], [-8.01, 5.63, 20.89], [-6.01, 1.39, 20.85], [-5.98, 2.84, 22.79], [-8.0, 4.18, 22.87], [-7.88, 5.63, 24.81], [-5.93, 1.46, 24.78], [-2.0, 3.24, 7.38], [-0.0, 4.36, 6.75], [-3.99, 5.63, 8.82], [-2.0, 1.41, 8.92], [-1.99, 2.83, 10.92], [-3.99, 4.25, 10.88], [-3.99, 0.0, 12.89], [-2.0, 1.41, 12.89], [-2.0, 2.82, 14.89], [-3.99, 4.23, 14.89], [-3.99, 0.0, 16.88], [-2.0, 1.41, 16.88], [-2.0, 2.82, 18.88], [-3.99, 4.23, 18.88], [-4.0, 0.02, 20.85], [-2.0, 1.41, 20.84], [-2.0, 2.85, 22.8], [-4.0, 4.23, 22.81], [-3.97, 5.65, 24.77], [-2.03, 1.49, 24.79], [-13.97, 3.24, 7.38], [-11.98, 4.36, 6.75], [-15.96, 5.63, 8.82], [-13.97, 1.41, 8.92], [-13.97, 2.83, 10.92], [-15.97, 4.25, 10.88], [0.0, 0.0, 12.89], [-13.97, 1.41, 12.89], [-13.97, 2.82, 14.89], [0.0, 4.23, 14.89], [0.0, 0.0, 16.88], [-13.97, 1.41, 16.88], [-13.97, 2.82, 18.88], [0.0, 4.23, 18.88], [-15.96, 0.02, 20.85], [-13.95, 1.4, 20.86], [-13.99, 2.83, 22.83], [-0.02, 4.24, 22.83], [-0.07, 5.7, 24.76], [-14.08, 1.5, 24.84], [-13.41, 4.7, 36.53], [-11.52, 1.88, 36.53], [-11.84, 1.87, 33.56], [-13.09, 4.69, 33.56], [-13.38, 4.71, 30.38], [-11.48, 1.87, 30.7], [-12.07, 1.86, 27.89], [-13.12, 4.64, 27.37], [-0.63, 4.7, 36.53], [-14.71, 1.88, 36.53], [-15.04, 1.87, 33.56], [-0.31, 4.69, 33.56], [-0.62, 4.71, 30.32], [-14.7, 1.89, 30.65], [-15.22, 1.85, 27.74], [-0.4, 4.63, 27.33], [-3.83, 4.7, 36.53], [-1.94, 1.88, 36.53], [-2.26, 1.87, 33.56], [-3.51, 4.69, 33.56], [-3.85, 4.7, 30.32], [-1.94, 1.89, 30.62], [-2.48, 1.91, 27.63], [-3.68, 4.68, 27.34], [-7.02, 4.7, 36.53], [-5.13, 1.88, 36.53], [-5.46, 1.87, 33.56], [-6.7, 4.69, 33.56], [-7.07, 4.69, 30.34], [-5.14, 1.88, 30.62], [-5.74, 1.91, 27.62], [-6.93, 4.69, 27.35], [-10.21, 4.7, 36.53], [-8.32, 1.88, 36.53], [-8.65, 1.87, 33.56], [-9.89, 4.69, 33.56], [-10.23, 4.69, 30.65], [-8.32, 1.87, 30.65], [-8.93, 1.88, 27.72], [-10.05, 4.67, 27.78]], "largest_force_eV_per_A": 0.03}, "notes_on_the_results": {"warnings": ["In the joined cell, through much of the slab of Sn, some distances between neighbours have changed by about 0.3 Å beyond any strain, so it may no longer have the structure that is named."]}, "run_times": ["structure search with the learned potential PET-MAD and D3 (120 atoms): 111 s on 16 vCPUs (AMD EPYC).", "r²SCAN+rVV10 potentials and edges of a bulk crystal in our DFT code (2 atoms): 5 s on 16 vCPUs (Intel Xeon).", "HSE06 band edges of a bulk crystal in our DFT code (2 atoms): 6 s on 16 vCPUs (AMD EPYC).", "r²SCAN+rVV10 relaxation of a slab in our DFT code, 3 runs (40 to 120 atoms): 43 to 873 s each on 16 vCPUs (AMD EPYC).", "r²SCAN+rVV10 single point of a slab in our DFT code, 3 runs (40 to 120 atoms): 31 to 333 s each on 16 vCPUs (AMD EPYC)."]}